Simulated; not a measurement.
{"material": "Pnma MgB₄(001) on I4/mmm Bi₂O₂Se(112)", "family": "junctions of semiconductors and insulators", "design": {"substrate": "Bi2O2Se", "film": "MgB4", "fit": 1}, "method": "One abrupt interface between two stoichiometric slabs in vacuum, at 0 K, with the film strained to the substrate. Indices are on the axes of each space group's standard setting. Each crystal was relaxed beforehand in r²SCAN+rVV10 in VASP. The learned potential PET-MAD ranked its faces and endings, and with D3 chose the arrangement, and but for magnetic metals and some other magnets set the film's thinning and inner displacements and each slab's far face, which DFT holds as they are. r²SCAN+rVV10 in our DFT code (PAW, 480 eV, dipole correction) relaxed up to 6 Å on each side of the interface, and the same atoms of each slab alone, for up to three pairs of endings. The values are those of the pair with the highest work of separation less the cost of its two cuts, which is the potential's less what the bare slabs gain in DFT. Band edges are those of the unstrained bulk crystals in HSE06, plus any spin–orbit shift, lined up by the atoms' potentials in each slab's middle, and followed to the interface along any field there. The spin–orbit shifts of Bi₂O₂Se are HSE06's own, on that build. They're how far the whole zone's edges move, against the mean potential, when the coupling is turned on.", "check_against_measurements": {"summary": "The valence offsets were compared with published measurements on 103 pairs, whatever face was measured, and the conduction offsets on 40, many of them derived from measured gaps. They were 0.91 and 0.93 eV off (root mean square). Half of the valence offsets were within 0.38 eV, but 19 missed by over 1 eV, and the worst by 3.9 eV. Sorted afterwards, those with a face that is said to be made neutral by a partly filled plane, or with a warning of a field, did no better than predicting no change, and those with a gap of over 6 eV were about 1.2 eV off. The work and the dipole are unchecked. About a fifth of the library was added after this comparison: most of its magnets, ordered alloys and semimetals, every crystal of over 24 atoms, and those with Pr, Nd or a noble gas.", "properties": {"valence offset": {"bar": "missed, with a mean error in a change of 0.92 eV, against a bar of 0.35 and 1.76 for predicting no change", "least_change_taken_as_resolved": "0.95 eV"}, "conduction offset": {"bar": "missed, with a mean error in a change of 0.70 eV, against a bar of 0.35 and 1.42 for predicting no change", "least_change_taken_as_resolved": "0.95 eV"}}}, "known_limit": "Our DFT code often warns that a k-mesh, which is shifted off Γ, lacks the crystal's symmetry. For 107 bulk crystals with that warning, the HSE06 gaps were within 0.1 eV of VASP's. Its effect on the slabs is untested.", "warnings": ["Nothing tests how far the two crystals would react in time, or whether this interface could be grown. Other faces, endings or oxygen contents can give very different values."], "caution": "Some of these results are doubtful; see the notes after them.", "substrate": {"formula": "Bi2O2Se", "space_group": "I4/mmm", "lattice_lengths_A": [3.884, 3.884, 12.224], "face": "(112)", "cells_in_the_ending": 1, "outer_planes_before_relaxing": "Bi, O₂Se at 0.7 Å, Bi at 1.5 Å, Bi at 2.5 Å", "on_the_relaxed_bare_face": "each element's outermost atom lies at a depth of 0.0 Å for Bi, 0.4 Å for O and 0.4 Å for Se", "hse06_gap_eV": 0.86, "r2scan_rvv10_gap_without_spin_orbit_coupling_eV": 0.85, "spin_orbit_coupling_included": true, "bare_ionisation_energy_eV": 5.27, "bare_electron_affinity_eV": 4.41}, "film": {"formula": "MgB4", "space_group": "Pnma", "lattice_lengths_A": [5.467, 4.377, 7.393], "face": "(001)", "cells_in_the_ending": 1, "outer_planes_before_relaxing": "MgB₂, B₂ at 0.7 Å, B₂ at 1.6 Å, MgB₂ at 2.2 Å", "on_the_relaxed_bare_face": "each element's outermost atom lies at a depth of 0.0 Å for Mg and 0.0 Å for B", "note": "The lattice lengths are the unstrained crystal's, and the bare levels the strained film's.", "hse06_gap_eV": 0.66, "r2scan_rvv10_gap_without_spin_orbit_coupling_eV": 0.44, "spin_orbit_coupling_included": false, "bare_ionisation_energy_eV": 3.89, "bare_electron_affinity_eV": 3.24}, "fit": "3 cells of MgB₄(001) on 2 of Bi₂O₂Se(112), with [100] along [1-10], in 73.6 Å² and 270 atoms; the film is strained by +2.1% and +0.5% in the plane and −0.2% along its normal", "values": {"valence_offset_eV": null, "conduction_offset_eV": null, "work_of_separation_J_per_m2": 1.73, "shortest_distance_across_A": 1.95, "interface_dipole_eV": null, "alignment": null}, "standard_errors": {"valence_offset_eV": null, "conduction_offset_eV": null, "interface_dipole_eV": null}, "definitions": {"valence_offset_eV": "The film's valence edge less the substrate's.", "conduction_offset_eV": "The film's conduction edge less the substrate's.", "work_of_separation_J_per_m2": "The energy to part the interface into two relaxed slabs, with the film still strained.", "shortest_distance_across_A": "The shortest distance between an atom of the substrate and one of the film.", "interface_dipole_eV": "How far joining raises the film's levels against the substrate's, from where a common vacuum level puts them.", "standard_errors": "Rough allowances for tied endings, a field in a slab, charge in r²SCAN's bands or a semimetal's gap on the k-mesh. They aren't statistical, and leave out the method's own error."}, "search": ["the learned potential PET-MAD, with D3's dispersion, relaxed 32 placings of 2 pairs of endings, and has a work of separation of 1.79 J/m² for this one", "Bi₂O₂Se ends, before relaxing and in one cell of its face, in Bi, O₂Se at 0.7 Å, Bi at 1.5 Å, Bi at 2.5 Å", "MgB₄ ends, before relaxing and in one cell of its face, in MgB₂, B₂ at 0.7 Å, B₂ at 1.6 Å, MgB₂ at 2.2 Å"], "other_endings": null, "bonding": "shortest distance across 1.95 Å (Mg–O, the film's atom first); contacts within 1.17 times their covalent radii and 0.7 Å of both atoms' shortest: Mg–O 4.1 per nm² at 1.95–2.00 Å, B–Se 2.7 per nm² at 2.08–2.11 Å, B–Bi 5.4 per nm² at 2.32–2.59 Å, Mg–Se 2.7 per nm² at 2.59–2.65 Å", "structure": {"cell_A": [[5.494, 0.0, 0.0], [0.0, 13.402, 0.0], [0.0, 0.0, 57.6]], "symbols": "Bi O O Se Bi Bi O O Se Bi Bi O O Se Bi Bi O O Se Bi Bi O O Se Bi Bi O O Se Bi Bi O O Se Bi Bi O O Se Bi Bi O O Se Bi Bi O O Se Bi Bi O O Se Bi Bi O O Se Bi Bi O O Se Bi Bi O O Se Bi Bi O O Se Bi Bi O O Se Bi Bi O O Se Bi Bi O O Se Bi B B Mg B B B B Mg B B B B Mg B B B B Mg B B B B Mg B B B B Mg B B B B Mg B B B B Mg B B B B Mg B B B B Mg B B B B Mg B B B B Mg B B B B Mg B B B B Mg B B B B Mg B B B B Mg B B B B Mg B B B B Mg B B B B Mg B B B B Mg B B B B Mg B B B B Mg B B B B Mg B B B B Mg B B B B Mg B B B B Mg B B B B Mg B B B B Mg B B B B Mg B B B B Mg B B B B Mg B B B B Mg B B B B Mg B B B B Mg B B B B Mg B B B B Mg B B", "substrate_atoms": 90, "positions_from_the_learned_potential_A": [[2.74, 0.8, 6.88], [4.05, 5.79, 7.21], [1.43, 5.79, 7.21], [5.49, 2.23, 7.24], [2.74, 4.15, 7.85], [5.49, 6.31, 8.8], [1.4, 4.52, 9.62], [4.09, 4.52, 9.62], [2.75, 1.18, 9.6], [0.0, 2.85, 10.3], [2.75, 5.12, 11.4], [4.12, 3.41, 12.13], [1.37, 3.41, 12.13], [5.49, 0.05, 12.13], [2.75, 1.69, 12.87], [5.49, 3.99, 13.9], [1.37, 2.28, 14.64], [4.12, 2.28, 14.64], [2.75, 5.63, 14.64], [5.49, 0.57, 15.38], [2.75, 2.87, 16.41], [4.12, 1.15, 17.15], [1.37, 1.15, 17.15], [5.49, 4.5, 17.15], [2.75, 6.14, 17.88], [5.49, 1.74, 18.91], [1.37, 0.03, 19.65], [4.12, 0.03, 19.65], [2.75, 3.38, 19.65], [5.49, 5.01, 20.39], [2.75, 0.61, 21.42], [4.12, 5.6, 22.16], [1.37, 5.6, 22.16], [5.49, 2.25, 22.16], [2.68, 3.8, 22.8], [0.0, 6.3, 23.76], [1.3, 4.47, 24.56], [4.08, 4.48, 24.62], [2.78, 1.24, 24.63], [5.28, 2.72, 25.19], [2.63, 4.99, 26.22], [3.91, 3.37, 27.14], [1.19, 3.57, 27.11], [5.27, 12.62, 28.27], [2.34, 1.97, 28.01], [2.74, 7.5, 6.88], [4.05, 12.49, 7.21], [1.43, 12.5, 7.21], [5.49, 8.93, 7.24], [2.74, 10.85, 7.85], [5.49, 13.01, 8.8], [1.4, 11.22, 9.62], [4.09, 11.22, 9.62], [2.75, 7.88, 9.6], [0.0, 9.56, 10.3], [2.75, 11.82, 11.4], [4.12, 10.11, 12.13], [1.37, 10.11, 12.13], [5.49, 6.76, 12.13], [2.75, 8.39, 12.87], [5.49, 10.69, 13.9], [1.37, 8.98, 14.64], [4.12, 8.98, 14.64], [2.75, 12.33, 14.64], [5.49, 7.27, 15.38], [2.75, 9.57, 16.41], [4.12, 7.85, 17.15], [1.37, 7.85, 17.15], [5.49, 11.2, 17.15], [2.75, 12.84, 17.88], [5.49, 8.44, 18.91], [1.37, 6.73, 19.65], [4.12, 6.73, 19.65], [2.75, 10.08, 19.65], [5.49, 11.72, 20.39], [2.75, 7.32, 21.42], [4.12, 12.3, 22.16], [1.37, 12.3, 22.16], [5.49, 8.95, 22.16], [2.86, 10.56, 23.04], [0.04, 12.72, 23.92], [1.42, 11.12, 24.67], [4.27, 11.09, 24.67], [2.66, 7.79, 24.55], [0.26, 9.52, 25.45], [2.72, 11.48, 27.74], [3.87, 9.68, 28.22], [1.32, 9.73, 27.34], [5.29, 6.69, 28.12], [2.66, 7.95, 27.83], [3.16, 11.76, 50.65], [4.85, 11.76, 50.44], [1.84, 9.54, 50.72], [4.01, 8.69, 50.1], [4.01, 10.36, 50.09], [0.0, 12.63, 49.13], [5.49, 10.89, 49.12], [2.23, 11.76, 48.57], [4.48, 9.53, 48.48], [0.81, 9.53, 48.48], [3.54, 9.53, 47.04], [1.72, 9.53, 47.0], [5.01, 11.78, 46.9], [2.75, 12.62, 46.38], [2.75, 10.91, 46.38], [1.29, 8.67, 45.43], [1.3, 10.39, 45.43], [4.52, 9.55, 44.89], [2.34, 11.75, 44.82], [0.52, 11.76, 44.76], [3.26, 11.76, 43.35], [5.08, 11.75, 43.29], [1.77, 9.55, 43.22], [4.04, 8.67, 42.69], [4.05, 10.39, 42.69], [0.01, 12.63, 41.74], [5.49, 10.91, 41.74], [2.27, 11.75, 41.21], [4.46, 9.55, 41.13], [0.79, 9.54, 41.08], [3.53, 9.54, 39.67], [1.71, 9.55, 39.61], [5.02, 11.76, 39.53], [2.75, 12.63, 39.0], [2.75, 10.91, 39.0], [1.29, 8.67, 38.05], [1.3, 10.39, 38.05], [4.52, 9.55, 37.52], [2.34, 11.75, 37.44], [0.52, 11.76, 37.39], [3.26, 11.76, 35.98], [5.08, 11.75, 35.92], [1.77, 9.55, 35.84], [4.04, 8.67, 35.31], [4.05, 10.39, 35.31], [0.02, 12.62, 34.38], [5.49, 10.91, 34.36], [2.27, 11.76, 33.82], [4.42, 9.53, 33.73], [0.75, 9.54, 33.67], [3.49, 9.53, 32.25], [1.65, 9.55, 32.19], [4.98, 11.79, 32.16], [2.79, 12.61, 31.61], [2.72, 10.89, 31.57], [1.23, 8.69, 30.59], [1.24, 10.4, 30.59], [4.53, 9.58, 30.01], [2.28, 11.77, 30.1], [0.52, 11.88, 30.07], [3.16, 2.83, 50.65], [4.85, 2.83, 50.44], [1.84, 0.6, 50.72], [4.01, 13.16, 50.1], [4.01, 1.43, 50.09], [0.0, 3.7, 49.13], [5.49, 1.96, 49.12], [2.23, 2.83, 48.57], [4.48, 0.59, 48.48], [0.81, 0.59, 48.48], [3.54, 0.59, 47.04], [1.72, 0.59, 47.0], [5.01, 2.85, 46.9], [2.75, 3.68, 46.38], [2.75, 1.97, 46.38], [1.29, 13.14, 45.43], [1.3, 1.45, 45.43], [4.52, 0.61, 44.89], [2.34, 2.82, 44.82], [0.52, 2.82, 44.76], [3.26, 2.82, 43.35], [5.08, 2.82, 43.29], [1.77, 0.61, 43.22], [4.04, 13.14, 42.69], [4.05, 1.45, 42.69], [0.01, 3.69, 41.74], [5.49, 1.98, 41.74], [2.27, 2.82, 41.21], [4.46, 0.62, 41.13], [0.79, 0.6, 41.08], [3.53, 0.61, 39.67], [1.71, 0.61, 39.61], [5.02, 2.83, 39.53], [2.75, 3.69, 39.0], [2.75, 1.98, 39.0], [1.29, 13.14, 38.05], [1.3, 1.45, 38.05], [4.52, 0.61, 37.52], [2.34, 2.82, 37.44], [0.52, 2.82, 37.39], [3.26, 2.82, 35.98], [5.08, 2.82, 35.92], [1.77, 0.61, 35.84], [4.04, 13.14, 35.31], [4.05, 1.45, 35.31], [0.0, 3.69, 34.37], [5.49, 1.98, 34.33], [2.28, 2.86, 33.83], [4.49, 0.57, 33.76], [0.81, 0.59, 33.72], [3.6, 0.56, 32.3], [1.8, 0.57, 32.3], [5.08, 3.21, 32.08], [2.81, 3.7, 31.62], [2.84, 1.96, 31.69], [1.35, 13.17, 30.75], [1.35, 1.43, 30.79], [4.6, 0.9, 30.14], [2.37, 2.77, 30.21], [0.59, 2.74, 30.09], [3.16, 7.29, 50.65], [4.85, 7.29, 50.44], [1.84, 5.07, 50.72], [4.01, 4.23, 50.1], [4.01, 5.9, 50.09], [0.0, 8.16, 49.13], [5.49, 6.43, 49.12], [2.23, 7.3, 48.57], [4.48, 5.06, 48.48], [0.81, 5.06, 48.48], [3.54, 5.06, 47.04], [1.72, 5.06, 47.0], [5.01, 7.31, 46.9], [2.75, 8.15, 46.38], [2.75, 6.44, 46.38], [1.29, 4.21, 45.43], [1.3, 5.92, 45.43], [4.52, 5.08, 44.89], [2.34, 7.28, 44.82], [0.52, 7.29, 44.76], [3.26, 7.29, 43.35], [5.08, 7.28, 43.29], [1.77, 5.08, 43.22], [4.04, 4.21, 42.69], [4.05, 5.92, 42.69], [0.01, 8.16, 41.74], [5.49, 6.44, 41.74], [2.27, 7.29, 41.21], [4.46, 5.08, 41.13], [0.79, 5.07, 41.08], [3.53, 5.07, 39.67], [1.71, 5.08, 39.61], [5.02, 7.3, 39.53], [2.75, 8.16, 39.0], [2.75, 6.45, 39.0], [1.29, 4.21, 38.05], [1.3, 5.92, 38.05], [4.52, 5.08, 37.52], [2.34, 7.28, 37.44], [0.52, 7.29, 37.39], [3.26, 7.29, 35.98], [5.08, 7.28, 35.92], [1.77, 5.08, 35.84], [4.04, 4.21, 35.31], [4.05, 5.92, 35.31], [5.47, 8.15, 34.32], [5.49, 6.44, 34.35], [2.26, 7.32, 33.82], [4.44, 5.07, 33.76], [0.77, 5.06, 33.67], [3.52, 5.09, 32.27], [1.69, 5.04, 32.18], [4.96, 7.1, 32.05], [2.68, 8.16, 31.6], [2.72, 6.44, 31.59], [1.36, 4.19, 30.57], [1.34, 5.88, 30.59], [5.28, 4.04, 28.41], [2.29, 7.34, 30.12], [0.54, 7.22, 29.99]], "relaxed_positions_A": [[2.74, 0.8, 6.88], [4.05, 5.79, 7.21], [1.43, 5.79, 7.21], [5.49, 2.23, 7.24], [2.74, 4.15, 7.85], [5.49, 6.31, 8.8], [1.4, 4.52, 9.62], [4.09, 4.52, 9.62], [2.75, 1.18, 9.6], [0.0, 2.85, 10.3], [2.75, 5.12, 11.4], [4.12, 3.41, 12.13], [1.37, 3.41, 12.13], [5.49, 0.05, 12.13], [2.75, 1.69, 12.87], [5.49, 3.99, 13.9], [1.37, 2.28, 14.64], [4.12, 2.28, 14.64], [2.75, 5.63, 14.64], [5.49, 0.57, 15.38], [2.75, 2.87, 16.41], [4.12, 1.15, 17.15], [1.37, 1.15, 17.15], [5.49, 4.5, 17.15], [2.75, 6.14, 17.88], [5.49, 1.74, 18.91], [1.37, 0.03, 19.65], [4.12, 0.03, 19.65], [2.75, 3.38, 19.65], [5.49, 5.01, 20.39], [2.75, 0.61, 21.42], [4.12, 5.6, 22.16], [1.37, 5.6, 22.16], [5.49, 2.25, 22.16], [2.66, 3.78, 22.87], [-0.01, 6.26, 23.76], [1.32, 4.48, 24.57], [4.07, 4.5, 24.62], [2.77, 1.24, 24.61], [5.23, 2.79, 25.32], [2.61, 5.0, 26.28], [3.9, 3.43, 27.09], [1.13, 3.68, 27.11], [5.28, 12.58, 28.22], [2.1, 1.88, 28.04], [2.74, 7.5, 6.88], [4.05, 12.49, 7.21], [1.43, 12.5, 7.21], [5.49, 8.93, 7.24], [2.74, 10.85, 7.85], [5.49, 13.01, 8.8], [1.4, 11.22, 9.62], [4.09, 11.22, 9.62], [2.75, 7.88, 9.6], [0.0, 9.56, 10.3], [2.75, 11.82, 11.4], [4.12, 10.11, 12.13], [1.37, 10.11, 12.13], [5.49, 6.76, 12.13], [2.75, 8.39, 12.87], [5.49, 10.69, 13.9], [1.37, 8.98, 14.64], [4.12, 8.98, 14.64], [2.75, 12.33, 14.64], [5.49, 7.27, 15.38], [2.75, 9.57, 16.41], [4.12, 7.85, 17.15], [1.37, 7.85, 17.15], [5.49, 11.2, 17.15], [2.75, 12.84, 17.88], [5.49, 8.44, 18.91], [1.37, 6.73, 19.65], [4.12, 6.73, 19.65], [2.75, 10.08, 19.65], [5.49, 11.72, 20.39], [2.75, 7.32, 21.42], [4.12, 12.3, 22.16], [1.37, 12.3, 22.16], [5.49, 8.95, 22.16], [2.79, 10.59, 23.08], [-0.0, 12.78, 23.91], [1.34, 11.14, 24.66], [4.2, 11.16, 24.7], [2.66, 7.85, 24.62], [0.12, 9.59, 25.48], [2.71, 11.58, 27.64], [3.87, 9.71, 28.0], [1.25, 9.82, 27.34], [5.19, 6.73, 28.14], [2.54, 8.07, 27.72], [3.22, 11.76, 50.57], [4.92, 11.76, 50.36], [1.9, 9.54, 50.64], [4.08, 8.69, 50.02], [4.08, 10.36, 50.01], [0.07, 12.63, 49.05], [5.56, 10.89, 49.05], [2.29, 11.76, 48.5], [4.55, 9.53, 48.4], [0.87, 9.53, 48.4], [3.6, 9.53, 46.96], [1.79, 9.53, 46.92], [5.07, 11.78, 46.82], [2.81, 12.62, 46.3], [2.81, 10.91, 46.3], [1.36, 8.67, 45.35], [1.37, 10.39, 45.35], [4.58, 9.55, 44.82], [2.4, 11.75, 44.74], [0.58, 11.76, 44.69], [3.33, 11.76, 43.28], [5.15, 11.75, 43.22], [1.84, 9.55, 43.14], [4.11, 8.67, 42.61], [4.12, 10.39, 42.61], [0.07, 12.63, 41.66], [5.56, 10.91, 41.66], [2.34, 11.75, 41.13], [4.53, 9.55, 41.06], [0.85, 9.54, 41.0], [3.6, 9.54, 39.59], [1.78, 9.55, 39.53], [5.08, 11.76, 39.46], [2.82, 12.63, 38.92], [2.81, 10.91, 38.92], [1.36, 8.67, 37.97], [1.37, 10.39, 37.97], [4.58, 9.55, 37.44], [2.4, 11.75, 37.37], [0.58, 11.76, 37.31], [3.33, 11.76, 35.9], [5.15, 11.75, 35.84], [1.84, 9.55, 35.77], [4.11, 8.67, 35.23], [4.12, 10.39, 35.23], [0.08, 12.62, 34.32], [5.56, 10.9, 34.28], [2.31, 11.75, 33.71], [4.52, 9.53, 33.65], [0.85, 9.53, 33.61], [3.6, 9.53, 32.16], [1.76, 9.56, 32.13], [5.03, 11.81, 32.07], [2.85, 12.62, 31.55], [2.81, 10.9, 31.49], [1.3, 8.71, 30.53], [1.33, 10.4, 30.54], [4.64, 9.69, 29.79], [2.33, 11.78, 30.02], [0.58, 11.87, 30.04], [3.22, 2.83, 50.57], [4.92, 2.83, 50.36], [1.9, 0.6, 50.64], [4.08, 13.16, 50.02], [4.08, 1.43, 50.01], [0.07, 3.7, 49.05], [5.56, 1.96, 49.05], [2.29, 2.83, 48.5], [4.55, 0.59, 48.4], [0.87, 0.59, 48.4], [3.6, 0.59, 46.96], [1.79, 0.59, 46.92], [5.07, 2.85, 46.82], [2.81, 3.68, 46.3], [2.81, 1.97, 46.3], [1.36, 13.14, 45.35], [1.37, 1.45, 45.35], [4.58, 0.61, 44.82], [2.4, 2.82, 44.74], [0.58, 2.82, 44.69], [3.33, 2.82, 43.28], [5.15, 2.82, 43.22], [1.84, 0.61, 43.14], [4.11, 13.14, 42.61], [4.12, 1.45, 42.61], [0.07, 3.69, 41.66], [5.56, 1.98, 41.66], [2.34, 2.82, 41.13], [4.53, 0.61, 41.06], [0.85, 0.6, 41.0], [3.6, 0.61, 39.59], [1.78, 0.61, 39.53], [5.08, 2.83, 39.46], [2.82, 3.69, 38.92], [2.81, 1.98, 38.92], [1.36, 13.14, 37.97], [1.37, 1.45, 37.97], [4.58, 0.61, 37.44], [2.4, 2.82, 37.37], [0.58, 2.82, 37.31], [3.33, 2.82, 35.9], [5.15, 2.82, 35.84], [1.84, 0.61, 35.77], [4.11, 13.14, 35.23], [4.12, 1.45, 35.23], [0.06, 3.69, 34.29], [5.56, 1.97, 34.27], [2.33, 2.83, 33.75], [4.57, 0.58, 33.69], [0.89, 0.58, 33.67], [3.68, 0.57, 32.23], [1.87, 0.57, 32.26], [5.11, 3.21, 32.0], [2.86, 3.7, 31.58], [2.89, 1.96, 31.65], [1.42, 13.17, 30.69], [1.41, 1.43, 30.77], [4.62, 0.91, 30.02], [2.42, 2.76, 30.17], [0.68, 2.73, 30.03], [3.22, 7.29, 50.57], [4.92, 7.29, 50.36], [1.9, 5.07, 50.64], [4.08, 4.23, 50.02], [4.08, 5.89, 50.01], [0.07, 8.16, 49.05], [5.56, 6.43, 49.05], [2.29, 7.3, 48.5], [4.55, 5.06, 48.4], [0.87, 5.06, 48.4], [3.6, 5.06, 46.96], [1.79, 5.06, 46.92], [5.07, 7.31, 46.82], [2.81, 8.15, 46.3], [2.81, 6.44, 46.3], [1.36, 4.21, 45.35], [1.37, 5.92, 45.35], [4.58, 5.08, 44.82], [2.4, 7.28, 44.74], [0.58, 7.29, 44.69], [3.33, 7.29, 43.28], [5.15, 7.28, 43.22], [1.84, 5.08, 43.14], [4.11, 4.21, 42.61], [4.12, 5.92, 42.61], [0.07, 8.16, 41.66], [5.56, 6.44, 41.66], [2.34, 7.29, 41.13], [4.53, 5.08, 41.06], [0.85, 5.07, 41.0], [3.6, 5.07, 39.59], [1.78, 5.08, 39.53], [5.08, 7.3, 39.46], [2.82, 8.16, 38.92], [2.81, 6.45, 38.92], [1.36, 4.21, 37.97], [1.37, 5.92, 37.97], [4.58, 5.08, 37.44], [2.4, 7.28, 37.37], [0.58, 7.29, 37.31], [3.33, 7.29, 35.9], [5.15, 7.28, 35.84], [1.84, 5.08, 35.77], [4.11, 4.21, 35.23], [4.12, 5.92, 35.23], [5.53, 8.15, 34.25], [5.55, 6.44, 34.27], [2.31, 7.34, 33.72], [4.52, 5.08, 33.69], [0.85, 5.06, 33.61], [3.6, 5.09, 32.21], [1.78, 5.04, 32.13], [5.0, 7.11, 31.96], [2.76, 8.17, 31.53], [2.78, 6.44, 31.54], [1.45, 4.2, 30.5], [1.42, 5.87, 30.52], [5.2, 4.1, 28.45], [2.3, 7.33, 30.11], [0.59, 7.24, 29.94]], "largest_force_eV_per_A": 0.073}, "notes_on_the_results": {"warnings": ["The slab of MgB₄ carries a field. The values are less sure for that.", "The joined cell has rearranged, moving an atom of Se in Bi₂O₂Se by 1.4 Å and an atom of Mg in MgB₄ by 2.0 Å, and another search could end elsewhere.", "The crystals have begun to react or mix, and the values include that. These atoms have lost at least half of their shortest bonds to their own crystal, and are bonded to the other: 1 Bi of Bi₂O₂Se (from O to B) and 1 Mg of MgB₄ (from B to O).", "The comparison with measurements had no search of the whole zone, and took every spin–orbit shift from r²SCAN, so it doesn't test how the edges of Bi₂O₂Se are found here."], "why_null": "Values of valence_offset_eV, conduction_offset_eV, interface_dipole_eV, alignment and other_endings that aren't known to be sound are left out."}, "run_times": ["structure search with the learned potential PET-MAD and D3 (270 atoms): 640 s on 16 vCPUs (Intel Xeon).", "r²SCAN+rVV10 potentials and edges of a bulk crystal in our DFT code, 2 runs (5 to 20 atoms): 4 to 5 s each on 16 vCPUs (AMD EPYC).", "HSE06 band edges of a bulk crystal in our DFT code, 2 runs (5 to 20 atoms): 6 s each on 16 vCPUs (AMD EPYC).", "r²SCAN+rVV10 relaxation of a slab in our DFT code, 5 runs (90 to 270 atoms): 159 to 3,132 s each on 16 vCPUs (AMD EPYC, Intel Xeon).", "r²SCAN+rVV10 single point of a slab in our DFT code, 5 runs (90 to 270 atoms): 95 to 566 s each on 16 vCPUs (AMD EPYC, Intel Xeon).", "HSE06 band edges of Bi₂O₂Se, at listed points and over the zone, in our DFT code (5 atoms): 14 s on 16 vCPUs (AMD EPYC).", "HSE06 band edges of Bi₂O₂Se over the zone, without and with spin–orbit coupling, each started from r²SCAN, in our DFT code (5 atoms): 34 s on 16 vCPUs (Intel Xeon).", "HSE06 band edges of MgB₄, at listed points and over the zone, in our DFT code (20 atoms): 13 s on 16 vCPUs (AMD EPYC)."]}